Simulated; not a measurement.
{"property": "nucleation of a metal on a surface: a small cluster, flat against heaped", "metal": "Au", "atoms": 3, "substrate": "bare AlN(10-10)", "series": ["Au clusters on bare AlN(10-10), by the number of atoms", "Clusters of 3 atoms on bare AlN(10-10), by the metal", "Clusters of 3 Au atoms, by the substrate"], "slab": "The slab was cut from the bulk crystal, with 4 bilayers and a bare, relaxed back. The lowest 2 are held. Its cell has 96 atoms.", "method": "Plane-wave PAW DFT, with a dipole correction, a 2×2 k-mesh and 0.03 eV of Gaussian smearing, from which the energies are extrapolated to none. r²SCAN+rVV10 (cutoff 510 eV) chose the structures. PBEsol (510 eV) and rev-vdW-DF2 (510 eV) relaxed those again wherever they give a value, with no wider search. All are on r²SCAN+rVV10's lattice. In the DFT code each final energy had a search for lower electronic states with collinear spins, which doesn't try every magnetic order. There is no spin–orbit, zero-point or thermal term, and no vibrations were calculated. The free atom is in each method's lowest state, which needn't be the real atom's.", "search": "The learned potentials PET-MAD-S v1.6.0 and PET-OMat-S v1.0.0 (with D3) and a third one relaxed 370 random, grown and altered starts, and any that split or came within 4.3 Å of its periodic image was dropped. r²SCAN+rVV10 at 450 eV on a 1×1 k-mesh shifted off Γ began to relax 17 of their low structures, and went on with 4, of which 3 had the full settings. A potential also chose some of the relaxations' steps, but every structure here ends on DFT's own forces (at most 0.06 eV/Å, or 0.08 in the other relaxed methods).", "definitions": "A cluster is heaped if an atom sits on top of others, or stands over 1.2 Å above one and clearly further from the slab, so an upright one counts. Any other is called flat, and can be tilted, puckered or even three-dimensional. Either may be a saddle. One under which a bond of the slab has parted counts apart, as reacted. Reactions, alloying and defects weren't searched for. But for their difference, the energies are of the lower of flat and heaped, and a positive binding is a gain.", "known_errors": "This method missed our own marks against measurements. In r²SCAN+rVV10, dimers' binding on metals had a median error of 47% (0.09 eV; always guessing the measured median gives 34%), too strong in 6 of 14, with the right sign in 10 of 11 changes over 0.1 eV. Lone atoms' binding, nearly all on metals, had a median error of 26% (0.53 eV; always guessing the measured median gives 15%), too strong in 21 of 26, with the right sign in 48 of 62 changes over 0.1 eV. Whether the flat cluster of six is the lower gave the observed wetting in 50 of 59 pairs, and wrongly said 'wets' in 9 and 'does not wet' in 0, while guessing that metals alone are wetted gets 50. No nitride, silica or passivated face was among these. A search of twice the effort from another seed, on 25 random pairs of this sort, ended over 0.1 eV lower for 8 of 129 structures and as much higher for 1 (by at most 1.2 eV, or 11% of that one's binding against free atoms). It found 6 forms that the first hadn't, and missed 3. With a denser mesh (and a metal one layer thicker) or a wider sheet, the binding per atom of 12 clusters of four against free atoms moved by at most 0.09 eV (2%). Heaped less flat moved by at most 0.11 eV (10% of its mean size), but for one case whose new search missed the lowest heap, by 2.0 eV.", "energies_eV": {"heaped less flat, for the whole cluster (positive if flat is lower)": {"r²SCAN+rVV10": 0.64, "PBEsol": 0.53, "rev-vdW-DF2": 0.58}, "binding per atom, against lone adatoms": {"r²SCAN+rVV10": 0.61, "PBEsol": 0.68, "rev-vdW-DF2": 0.61}, "binding of the last atom, against a lone adatom": {"r²SCAN+rVV10": 0.59, "PBEsol": 0.55, "rev-vdW-DF2": 0.52}, "energy per atom over the bulk metal": {"r²SCAN+rVV10": 0.78, "PBEsol": 0.76, "rev-vdW-DF2": 0.62}, "binding per atom, against free atoms": {"r²SCAN+rVV10": 3.04, "PBEsol": 2.97, "rev-vdW-DF2": 2.75}}, "agreement_on_the_sign": {"heaped less flat, for the whole cluster (positive if flat is lower)": "all 3 methods agree", "binding per atom, against lone adatoms": "all 3 methods agree"}, "structures_in_r²SCAN+rVV10": {"surface_cell_ang": [[10.56, 0.0], [-4.69, 8.77]], "flat": {"shape": "planar", "raised_atoms": 0, "distances_between_neighbours_ang": [2.58, 3.08], "each_atom's_nearest_in_the_slab_ang": ["N 2.20, Al 2.52", "Al 2.66, Al 2.74, N 2.98", "N 2.13"], "heights_over_the_clean_slab's_highest_atom_but_H_ang": [1.75, 2.18, 1.66], "largest_move_of_a_slab_atom_but_H_ang": 0.3, "bader_charge_e": -0.96, "atoms'_Hirshfeld_moments_muB": [0.6, 0.0, 0.0], "moment_of_the_cell_muB": 1.0, "highest_filled_and_lowest_empty_level_on_the_mesh_from_the_vacuum_eV": [-5.24, -3.93], "binding_within_the_cluster_lifted_off_and_frozen_eV": 3.25, "binding_of_that_frozen_cluster_to_the_slab_eV": 5.86, "distance_to_its_periodic_image_ang": 5.1, "atoms_from_its_middle_ang": ["Au -1.71 1.95 -0.11", "Au 0.86 0.29 0.31", "Au 0.85 -2.24 -0.20"], "nearest_slab_atoms_ang": ["N 1.08 -3.64 -1.79", "N -1.30 0.79 -1.93", "Al -2.73 3.51 -1.81", "Al -0.37 -0.81 -1.87", "Al 2.23 0.64 -1.94", "Al 2.16 -2.34 -2.69", "N 1.42 2.24 -1.87", "Al -0.18 2.07 -2.70", "N 1.25 -0.68 -2.79", "Al -2.99 0.57 -2.67", "N -1.11 3.72 -2.74", "Al -0.61 -3.82 -2.61", "N -3.84 2.27 -2.69", "N 3.78 -2.15 -1.87", "N -1.46 -2.12 -2.67"]}, "heaped": {"shape": "planar", "raised_atoms": 1, "distances_between_neighbours_ang": [2.55, 2.56], "each_atom's_nearest_in_the_slab_ang": ["Al 3.42", "N 2.18, Al 2.47", "N 2.17"], "heights_over_the_clean_slab's_highest_atom_but_H_ang": [3.36, 1.96, 1.73], "largest_move_of_a_slab_atom_but_H_ang": 0.26, "bader_charge_e": -0.66, "atoms'_Hirshfeld_moments_muB": [0.3, 0.2, 0.2], "moment_of_the_cell_muB": 1.0, "highest_filled_and_lowest_empty_level_on_the_mesh_from_the_vacuum_eV": [-4.59, -3.93], "binding_within_the_cluster_lifted_off_and_frozen_eV": 3.89, "binding_of_that_frozen_cluster_to_the_slab_eV": 4.58, "distance_to_its_periodic_image_ang": 7.1, "atoms_from_its_middle_ang": ["Au -0.34 0.00 1.01", "Au 0.54 1.95 -0.39", "Au -0.20 -1.95 -0.62"], "nearest_slab_atoms_ang": ["N 0.36 -3.15 -2.34", "N 0.74 2.74 -2.41", "Al 1.58 1.11 -2.46", "Al -1.13 -0.32 -2.30", "Al 1.44 -1.84 -3.15", "Al -1.33 -3.33 -3.13", "Al -0.93 2.49 -3.17", "N 0.53 -0.20 -3.22", "N -2.18 -1.64 -3.19", "N -1.99 1.27 -2.36"]}}, "lone_adatom": {"binding_against_the_free_atom_eV": {"r²SCAN+rVV10": 2.43, "PBEsol": 2.3, "rev-vdW-DF2": 2.14}, "in_r²SCAN+rVV10": {"each_atom's_nearest_in_the_slab_ang": ["N 2.21, Al 2.50"], "heights_over_the_clean_slab's_highest_atom_but_H_ang": [1.74], "largest_move_of_a_slab_atom_but_H_ang": 0.22, "bader_charge_e": -0.36, "atoms'_Hirshfeld_moments_muB": [0.6], "moment_of_the_cell_muB": 1.0, "highest_filled_and_lowest_empty_level_on_the_mesh_from_the_vacuum_eV": [-5.23, -3.88]}}, "free_atom's_unpaired_electrons": {"r²SCAN+rVV10": 1.0, "PBEsol": 1.0, "rev-vdW-DF2": 1.0, "HSE06+D3(BJ)": 1.0}, "bulk_metal_cohesive_energy_eV": {"r²SCAN+rVV10": 3.82, "PBEsol": 3.73, "rev-vdW-DF2": 3.37}, "clean_slab_in_r²SCAN+rVV10": {"band_edges_from_the_vacuum_on_a_2x2_mesh_through_Gamma_eV": [-5.83, -2.68]}, "other_runs": "Those of the lone adatom, the clean slab and the other references are in this pair's record of two atoms, and each smaller cluster's in its own.", "run_times": ["relaxations with a learned potential, and not DFT, 4 runs (99 atoms): 1 to 11 s each on one shared H100.", "search for a cluster's structures on the learned potential PET-MAD-S v1.6.0 (99 atoms): 264 s on 8 vCPUs (AMD EPYC).", "search for a cluster's structures on the learned potential PET-OMat-S v1.0.0 (99 atoms): 212 s on 8 vCPUs (AMD EPYC).", "r²SCAN+rVV10 points of a first look at a cluster, in the DFT code, 9 runs (99 atoms): 75 to 170 s each on 8 vCPUs (AMD EPYC, AMD EPYC 9755, Intel Xeon).", "r²SCAN+rVV10 points of a first look at a cluster (first steps chosen on PET-MAD-S v1.6.0, corrected to them), in the DFT code, 5 runs (99 atoms): 64 to 129 s each on 8 vCPUs (AMD EPYC).", "r²SCAN+rVV10 points of a first look at a cluster (first steps chosen on PET-OMat-S v1.0.0, corrected to them), in the DFT code, 3 runs (99 atoms): 72 to 162 s each on 8 vCPUs (AMD EPYC, Intel Xeon).", "r²SCAN+rVV10 points that relax a cluster, in the DFT code, 3 runs (99 atoms): 29 to 59 s each on 8 vCPUs (AMD EPYC).", "r²SCAN+rVV10 points that relax a cluster (first steps chosen on PET-MAD-S v1.6.0, corrected to them), in the DFT code (99 atoms): 88 s on 8 vCPUs (AMD EPYC 9755).", "r²SCAN+rVV10 points that relax a cluster, with the search for lower states, in the DFT code, 3 runs (99 atoms): 144 to 441 s each on 16 vCPUs (AMD EPYC, AMD EPYC 9755).", "PBEsol points that relax a cluster, with the search for lower states, in the DFT code, 2 runs (99 atoms): 196 to 202 s each on 16 vCPUs (AMD EPYC, Intel Xeon).", "rev-vdW-DF2 points that relax a cluster, with the search for lower states, in the DFT code, 2 runs (99 atoms): 238 to 281 s each on 16 vCPUs (AMD EPYC, AMD EPYC 9755).", "r²SCAN+rVV10 single points of a cluster lifted off its slab, with the search for lower states, in the DFT code, 2 runs (3 atoms): 106 to 133 s each on 8 vCPUs (AMD EPYC 9755, Intel Xeon)."]}